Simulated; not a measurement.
{"material": "Fm-3m Ir₂P(111) on I4₁/amd HfSiO₄(100)", "family": "metals on semiconductors and insulators", "design": {"substrate": "HfSiO4", "film": "Ir2P", "fit": 1}, "method": "One abrupt interface between two stoichiometric slabs in vacuum, at 0 K, with the film strained to the substrate. Indices are on the axes of each space group's standard setting. Each crystal was relaxed beforehand in r²SCAN+rVV10 in VASP. The learned potential PET-MAD ranked its faces and endings, and with D3 chose the arrangement, and but for magnetic metals and some other magnets set the film's thinning and inner displacements and each slab's far face, which DFT holds as they are. r²SCAN+rVV10 in our DFT code (PAW, 480 eV, dipole correction) relaxed up to 6 Å on each side of the interface, and the same atoms of each slab alone, for up to three pairs of endings. The values are those of the pair with the highest work of separation less the cost of its two cuts, which is the potential's less what the bare slabs gain in DFT. Band edges are those of the unstrained bulk crystals in HSE06, plus any spin–orbit shift from r²SCAN in VASP, lined up by the atoms' potentials in each slab's middle, and followed to the interface along any field there.", "check_against_measurements": {"summary": "The barriers were compared with published measurements on 249 pairs, whatever face was measured and with a pair's two barriers related by its measured gap, and were 0.45 eV off for electrons and 0.53 for holes (root mean square), with the largest misses on wide gaps. Their differences between two substrates under one metal beat predicting none, though for electrons only narrowly without the gaps of over 5 eV, but those between two metals on one substrate didn't: they were 0.44 eV off against 0.38, though 70% of those measured at 0.2 eV or more had the right sign. The works were compared with those of 62 pairs, mostly from liquid drops on ceramics or glass and then raised by 28% (the median by which the solid metals' calculated surface energies exceed their liquids' measured surface tensions), and were 0.76 J/m² too high on average, most of all on nitrides, SiC and diamond, and their differences were worse than predicting none (1.04 against 0.54 J/m²). The dipole is unchecked. Where two metals' barriers were calculated to differ by 0.65 eV or more, the measured difference was typically a third of that, so a ranking of metals is the calculation's, and may not hold in real contacts. The 25 electron barriers that were calculated at 0.6 eV or less, with 1.5 eV or more for holes, were 0.5 eV too low on average. About a fifth of the library was added after this comparison: most of its magnets, ordered alloys and semimetals, every crystal of over 24 atoms, and those with Pr, Nd or a noble gas. Eleven electron barriers with those metals, seven of them Cr's, were then 0.77 eV off, or 0.43 without Cr on BN, which was 2.2 eV too low. Three more were stopped unfinished.", "properties": {"electron barrier": {"bar": "missed, with an error in a change of substrate of 0.63 eV, against a bar of 0.40 and 1.31 for predicting no change", "least_change_taken_as_resolved": "0.65 eV"}, "hole barrier": {"bar": "missed, with an error in a change of substrate of 0.80 eV, against a bar of 0.40 and 1.71 for predicting no change", "least_change_taken_as_resolved": "0.8 eV"}}, "failed": {"a barrier's change between two metals on one substrate": "an error of 0.44 eV, against a bar of 0.40 and 0.38 for predicting no change", "work of separation": "an error in a change of 1.04 J/m², against a bar of 0.45 and 0.54 for predicting no change"}}, "known_limit": "Against measurements of liquid metals on crystals with a gap, this method's works of separation did worse than predicting no change. They are those of ideal, clean faces, and can be many times the measured ones, above all on diamond, SiC and nitrides.", "warnings": ["Nothing tests how far the two crystals would react in time, or whether this interface could be grown. Other faces, endings or oxygen contents can give very different values."], "substrate": {"formula": "HfSiO4", "space_group": "I4_1/amd", "lattice_lengths_A": [6.557, 6.557, 5.963], "face": "(100)", "cells_in_the_ending": 1, "outer_planes_before_relaxing": "O₂, Hf₂Si₂O₄ at 1.2 Å, O₂ at 2.4 Å", "on_the_relaxed_bare_face": "each element's outermost atom lies at a depth of 0.0 Å for O, 1.1 Å for Si and 1.2 Å for Hf", "hse06_gap_eV": 7.29, "r2scan_rvv10_gap_without_spin_orbit_coupling_eV": 6.06, "spin_orbit_coupling_included": true, "bare_ionisation_energy_eV": 9.15, "bare_electron_affinity_eV": 1.86}, "film": {"formula": "Ir2P", "space_group": "Fm-3m", "lattice_lengths_A": [5.531, 5.531, 5.531], "face": "(111)", "cells_in_the_ending": 1, "outer_planes_before_relaxing": "Ir, P at 0.8 Å, Ir at 1.6 Å", "on_the_relaxed_bare_face": "each element's outermost atom lies at a depth of 0.0 Å for Ir and 0.7 Å for P", "note": "The lattice lengths are the unstrained crystal's, and the bare levels the strained film's.", "bare_work_function_eV": 5.02}, "fit": "6 cells of Ir₂P(111) on 2 of HfSiO₄(100), with [1-21] along [010], in 78.2 Å² and 216 atoms; the film is strained by +1.6% and −3.2% in the plane and +1.4% along its normal", "values": {"electron_barrier_eV": 3.28, "hole_barrier_eV": 4.01, "work_of_separation_J_per_m2": 1.12, "shortest_distance_across_A": 2.07, "interface_dipole_eV": -0.12}, "standard_errors": {}, "definitions": {"electron_barrier_eV": "The substrate's conduction edge less the Fermi level.", "hole_barrier_eV": "The Fermi level less the substrate's valence edge.", "work_of_separation_J_per_m2": "The energy to part the interface into two relaxed slabs, with the film still strained.", "shortest_distance_across_A": "The shortest distance between an atom of the substrate and one of the film.", "interface_dipole_eV": "How far joining raises the film's levels against the substrate's, from where a common vacuum level puts them."}, "search": ["the learned potential PET-MAD, with D3's dispersion, relaxed 32 placings, and has a work of separation of 1.01 J/m² for this one", "HfSiO₄ ends, before relaxing and in one cell of its face, in O₂, Hf₂Si₂O₄ at 1.2 Å, O₂ at 2.4 Å", "Ir₂P ends, before relaxing and in one cell of its face, in Ir, P at 0.8 Å, Ir at 1.6 Å"], "other_endings": [], "bonding": "shortest distance across 2.07 Å (Ir–O, the film's atom first); contacts within 1.17 times their covalent radii and 0.7 Å of both atoms' shortest: Ir–O 5.1 per nm² at 2.07–2.27 Å, Ir–Hf 2.6 per nm² at 3.12 Å", "structure": {"cell_A": [[0.0, 6.557, 0.0], [-11.925, 0.0, 0.0], [0.0, 0.0, 46.08]], "symbols": "O O Hf Hf Si Si O O O O O O O O Hf Hf Si Si O O O O O O O O Hf Hf Si Si O O O O O O O O Hf Hf Si Si O O O O O O O O Hf Hf Si Si O O O O O O O O Hf Hf Si Si O O O O O O O O Hf Hf Si Si O O O O O O O O Hf Hf Si Si O O O O O O O O Hf Hf Si Si O O O O O O O O Hf Hf Si Si O O O O O O O O Hf Hf Si Si O O O O O O O O Hf Hf Si Si O O O O O O Ir P Ir Ir P Ir Ir P Ir Ir P Ir Ir P Ir Ir P Ir Ir P Ir Ir P Ir Ir P Ir Ir P Ir Ir P Ir Ir P Ir Ir P Ir Ir P Ir Ir P Ir Ir P Ir Ir P Ir Ir P Ir Ir P Ir Ir P Ir Ir P Ir Ir P Ir Ir P Ir Ir P Ir", "substrate_atoms": 144, "positions_from_the_learned_potential_A": [[-1.24, 3.28, 7.13], [-0.25, 0.0, 7.13], [-4.54, 6.56, 8.36], [-2.91, 3.28, 8.36], [-6.0, 3.28, 8.19], [-1.46, 6.55, 8.19], [-4.85, 2.09, 8.18], [-2.6, 1.18, 8.18], [-4.85, 4.46, 8.18], [-2.6, 5.37, 8.18], [-0.48, 6.56, 9.53], [-1.02, 3.28, 9.53], [-4.08, 6.56, 10.38], [-3.38, 3.28, 10.38], [-1.47, 3.28, 11.59], [-5.98, 6.56, 11.59], [-2.99, 6.56, 11.59], [-4.46, 3.28, 11.59], [-1.92, 5.34, 11.6], [-5.53, 4.49, 11.6], [-1.92, 1.21, 11.6], [-5.54, 2.06, 11.6], [-3.4, 3.28, 12.81], [-4.06, 6.56, 12.81], [-1.08, 3.28, 13.66], [-0.41, 6.56, 13.66], [-4.47, 6.56, 14.87], [-2.98, 3.28, 14.87], [-5.96, 3.28, 14.87], [-1.49, 6.56, 14.87], [-4.89, 2.07, 14.87], [-2.57, 1.21, 14.87], [-4.89, 4.49, 14.87], [-2.57, 5.34, 14.87], [-0.41, 0.0, 16.09], [-1.08, 3.28, 16.09], [-4.06, 6.56, 16.94], [-3.4, 3.28, 16.94], [-1.49, 3.28, 18.15], [-5.96, 6.56, 18.15], [-2.98, 6.56, 18.15], [-4.47, 3.28, 18.15], [-1.9, 5.34, 18.15], [-5.55, 4.49, 18.15], [-1.9, 1.21, 18.15], [-5.55, 2.07, 18.15], [-3.4, 3.28, 19.37], [-4.06, 6.56, 19.37], [-1.08, 3.28, 20.22], [-0.41, 6.56, 20.22], [-4.46, 0.0, 21.39], [-2.99, 3.28, 21.39], [-5.97, 3.28, 21.44], [-1.48, 0.0, 21.44], [-4.9, 2.07, 21.43], [-2.55, 1.21, 21.43], [-4.9, 4.49, 21.43], [-2.55, 5.34, 21.43], [-0.42, 0.01, 22.68], [-1.08, 3.28, 22.64], [-4.03, 0.0, 23.45], [-3.42, 3.28, 23.46], [-1.52, 3.28, 24.64], [-5.93, 0.0, 24.62], [-2.98, 0.0, 24.69], [-4.48, 3.28, 24.69], [-1.9, 5.35, 24.72], [-5.56, 4.48, 24.74], [-1.9, 1.21, 24.74], [-5.56, 2.07, 24.72], [-3.33, 3.27, 25.81], [-4.14, 6.55, 25.8], [-7.2, 3.28, 7.13], [-6.21, 0.0, 7.13], [-10.51, 6.56, 8.36], [-8.87, 3.28, 8.36], [-0.04, 3.28, 8.19], [-7.42, 6.55, 8.19], [-10.82, 2.09, 8.18], [-8.56, 1.18, 8.18], [-10.82, 4.46, 8.18], [-8.56, 5.37, 8.18], [-6.44, 6.56, 9.53], [-6.98, 3.28, 9.53], [-10.04, 6.56, 10.38], [-9.34, 3.28, 10.38], [-7.43, 3.28, 11.59], [-0.02, 6.56, 11.59], [-8.95, 6.56, 11.59], [-10.43, 3.28, 11.59], [-7.88, 5.34, 11.6], [-11.5, 4.49, 11.6], [-7.88, 1.21, 11.6], [-11.5, 2.06, 11.6], [-9.36, 3.28, 12.81], [-10.02, 6.56, 12.81], [-7.04, 3.28, 13.66], [-6.38, 6.56, 13.66], [-10.43, 6.56, 14.87], [-8.94, 3.28, 14.87], [-11.92, 3.28, 14.87], [-7.45, 6.56, 14.87], [-10.85, 2.07, 14.87], [-8.53, 1.21, 14.87], [-10.85, 4.49, 14.87], [-8.53, 5.34, 14.87], [-6.38, 0.0, 16.09], [-7.04, 3.28, 16.09], [-10.02, 6.56, 16.94], [-9.36, 3.28, 16.94], [-7.45, 3.28, 18.15], [-11.92, 6.56, 18.15], [-8.94, 6.56, 18.15], [-10.43, 3.28, 18.15], [-7.87, 5.34, 18.15], [-11.51, 4.49, 18.15], [-7.87, 1.21, 18.15], [-11.51, 2.07, 18.15], [-9.36, 3.28, 19.37], [-10.02, 6.56, 19.37], [-7.04, 3.28, 20.22], [-6.38, 6.56, 20.22], [-10.43, 0.0, 21.42], [-8.95, 3.28, 21.42], [-11.92, 3.28, 21.42], [-7.46, 6.56, 21.41], [-10.85, 2.07, 21.44], [-8.52, 1.21, 21.45], [-10.85, 4.49, 21.45], [-8.53, 5.34, 21.44], [-6.38, 6.55, 22.63], [-7.04, 3.29, 22.68], [-10.02, 6.55, 23.53], [-9.37, 3.27, 23.52], [-7.46, 3.28, 24.76], [-11.91, 0.0, 24.77], [-8.92, 0.01, 24.73], [-10.45, 3.28, 24.73], [-7.83, 5.36, 24.75], [-11.55, 4.48, 24.74], [-7.82, 1.21, 24.74], [-11.55, 2.08, 24.77], [-9.39, 3.32, 25.94], [-9.97, 0.04, 25.95], [-10.65, 0.78, 38.95], [-2.7, 5.14, 38.28], [-0.72, 6.26, 37.36], [-2.71, 5.23, 35.81], [-0.72, 6.34, 34.97], [-10.66, 0.88, 34.17], [-0.73, 6.39, 32.57], [-10.68, 0.97, 31.78], [-2.7, 5.36, 30.89], [-10.69, 1.07, 29.37], [-10.67, 5.4, 28.58], [-0.71, 6.43, 27.8], [-2.7, 0.78, 38.95], [-6.68, 5.14, 38.28], [-4.69, 6.26, 37.36], [-6.68, 5.23, 35.81], [-4.69, 6.34, 34.97], [-2.71, 0.88, 34.17], [-4.68, 6.43, 32.55], [-2.7, 0.97, 31.75], [-6.67, 5.3, 30.98], [-2.69, 1.09, 29.3], [-2.74, 5.46, 28.51], [-4.83, 0.03, 27.72], [-0.72, 4.05, 38.95], [-4.69, 1.86, 38.28], [-2.7, 2.98, 37.36], [-4.69, 1.96, 35.81], [-2.71, 3.06, 34.97], [-0.72, 4.16, 34.17], [-2.72, 3.15, 32.55], [-0.72, 4.22, 31.75], [-4.7, 2.08, 30.9], [-0.67, 4.2, 29.4], [-0.66, 2.11, 28.3], [-2.55, 3.32, 27.71], [-6.68, 0.78, 38.95], [-10.65, 5.14, 38.28], [-8.67, 6.26, 37.36], [-10.66, 5.23, 35.81], [-8.67, 6.34, 34.97], [-6.68, 0.88, 34.17], [-8.67, 6.43, 32.57], [-6.68, 0.94, 31.75], [-10.63, 5.35, 30.95], [-6.74, 0.91, 29.39], [-6.74, 5.39, 28.26], [-8.73, 6.54, 27.73], [-4.69, 4.05, 38.95], [-8.67, 1.86, 38.28], [-6.68, 2.98, 37.36], [-8.67, 1.96, 35.81], [-6.68, 3.06, 34.97], [-4.69, 4.16, 34.17], [-6.68, 3.11, 32.57], [-4.7, 4.25, 31.74], [-8.69, 2.07, 30.95], [-4.72, 4.36, 29.3], [-4.67, 2.18, 28.52], [-6.7, 3.15, 27.8], [-8.67, 4.05, 38.95], [-0.72, 1.86, 38.28], [-10.65, 2.98, 37.36], [-0.72, 1.96, 35.81], [-10.66, 3.06, 34.97], [-8.67, 4.16, 34.17], [-10.66, 3.15, 32.57], [-8.64, 4.25, 31.78], [-0.73, 2.02, 30.98], [-8.63, 4.35, 29.36], [-8.65, 2.12, 28.57], [-10.6, 3.26, 27.74]], "relaxed_positions_A": [[-1.24, 3.28, 7.13], [-0.25, 0.0, 7.13], [-4.54, 6.56, 8.36], [-2.91, 3.28, 8.36], [-6.0, 3.28, 8.19], [-1.46, 6.55, 8.19], [-4.85, 2.09, 8.18], [-2.6, 1.18, 8.18], [-4.85, 4.46, 8.18], [-2.6, 5.37, 8.18], [-0.48, 6.56, 9.53], [-1.02, 3.28, 9.53], [-4.08, 6.56, 10.38], [-3.38, 3.28, 10.38], [-1.47, 3.28, 11.59], [-5.98, 6.56, 11.59], [-2.99, 6.56, 11.59], [-4.46, 3.28, 11.59], [-1.92, 5.34, 11.6], [-5.53, 4.49, 11.6], [-1.92, 1.21, 11.6], [-5.54, 2.06, 11.6], [-3.4, 3.28, 12.81], [-4.06, 6.56, 12.81], [-1.08, 3.28, 13.66], [-0.41, 6.56, 13.66], [-4.47, 6.56, 14.87], [-2.98, 3.28, 14.87], [-5.96, 3.28, 14.87], [-1.49, 6.56, 14.87], [-4.89, 2.07, 14.87], [-2.57, 1.21, 14.87], [-4.89, 4.49, 14.87], [-2.57, 5.34, 14.87], [-0.41, 0.0, 16.09], [-1.08, 3.28, 16.09], [-4.06, 6.56, 16.94], [-3.4, 3.28, 16.94], [-1.49, 3.28, 18.15], [-5.96, 6.56, 18.15], [-2.98, 6.56, 18.15], [-4.47, 3.28, 18.15], [-1.9, 5.34, 18.15], [-5.55, 4.49, 18.15], [-1.9, 1.21, 18.15], [-5.55, 2.07, 18.15], [-3.4, 3.28, 19.37], [-4.06, 6.56, 19.37], [-1.08, 3.28, 20.22], [-0.41, 6.56, 20.22], [-4.46, -0.0, 21.42], [-2.99, 3.27, 21.42], [-5.97, 3.28, 21.44], [-1.48, -0.0, 21.44], [-4.9, 2.06, 21.43], [-2.56, 1.21, 21.43], [-4.89, 4.49, 21.43], [-2.55, 5.34, 21.43], [-0.41, 0.0, 22.67], [-1.09, 3.26, 22.64], [-4.03, -0.0, 23.47], [-3.42, 3.27, 23.47], [-1.52, 3.26, 24.67], [-5.93, -0.02, 24.67], [-2.97, -0.02, 24.71], [-4.47, 3.26, 24.72], [-1.89, 5.33, 24.7], [-5.57, 4.46, 24.76], [-1.88, 1.18, 24.76], [-5.56, 2.05, 24.7], [-3.32, 3.21, 25.83], [-4.13, 6.49, 25.83], [-7.2, 3.28, 7.13], [-6.21, 0.0, 7.13], [-10.51, 6.56, 8.36], [-8.87, 3.28, 8.36], [-0.04, 3.28, 8.19], [-7.42, 6.55, 8.19], [-10.82, 2.09, 8.18], [-8.56, 1.18, 8.18], [-10.82, 4.46, 8.18], [-8.56, 5.37, 8.18], [-6.44, 6.56, 9.53], [-6.98, 3.28, 9.53], [-10.04, 6.56, 10.38], [-9.34, 3.28, 10.38], [-7.43, 3.28, 11.59], [-0.02, 6.56, 11.59], [-8.95, 6.56, 11.59], [-10.43, 3.28, 11.59], [-7.88, 5.34, 11.6], [-11.5, 4.49, 11.6], [-7.88, 1.21, 11.6], [-11.5, 2.06, 11.6], [-9.36, 3.28, 12.81], [-10.02, 6.56, 12.81], [-7.04, 3.28, 13.66], [-6.38, 6.56, 13.66], [-10.43, 6.56, 14.87], [-8.94, 3.28, 14.87], [-11.92, 3.28, 14.87], [-7.45, 6.56, 14.87], [-10.85, 2.07, 14.87], [-8.53, 1.21, 14.87], [-10.85, 4.49, 14.87], [-8.53, 5.34, 14.87], [-6.38, 0.0, 16.09], [-7.04, 3.28, 16.09], [-10.02, 6.56, 16.94], [-9.36, 3.28, 16.94], [-7.45, 3.28, 18.15], [-11.92, 6.56, 18.15], [-8.94, 6.56, 18.15], [-10.43, 3.28, 18.15], [-7.87, 5.34, 18.15], [-11.51, 4.49, 18.15], [-7.87, 1.21, 18.15], [-11.51, 2.07, 18.15], [-9.36, 3.28, 19.37], [-10.02, 6.56, 19.37], [-7.04, 3.28, 20.22], [-6.38, 6.56, 20.22], [-10.43, -0.0, 21.44], [-8.94, 3.27, 21.44], [-11.93, 3.27, 21.43], [-7.45, 6.55, 21.43], [-10.85, 2.06, 21.44], [-8.52, 1.21, 21.44], [-10.85, 4.49, 21.44], [-8.53, 5.34, 21.44], [-6.36, 6.54, 22.64], [-7.04, 3.28, 22.67], [-10.01, 6.54, 23.51], [-9.36, 3.26, 23.51], [-7.47, 3.26, 24.77], [-11.9, -0.02, 24.77], [-8.93, -0.01, 24.73], [-10.44, 3.27, 24.73], [-7.83, 5.34, 24.74], [-11.54, 4.48, 24.7], [-7.84, 1.2, 24.7], [-11.54, 2.06, 24.74], [-9.39, 3.3, 25.95], [-9.98, 0.02, 25.95], [-10.67, 0.85, 38.99], [-2.72, 5.21, 38.32], [-0.73, 6.33, 37.39], [-2.72, 5.31, 35.84], [-0.74, 6.42, 35.01], [-10.68, 0.96, 34.21], [-0.74, 6.43, 32.58], [-10.69, 1.01, 31.81], [-2.78, 5.44, 30.91], [-10.66, 1.07, 29.32], [-10.64, 5.45, 28.6], [-0.68, 6.44, 27.8], [-2.72, 0.85, 38.99], [-6.7, 5.21, 38.32], [-4.71, 6.33, 37.39], [-6.7, 5.31, 35.84], [-4.71, 6.42, 35.01], [-2.73, 0.96, 34.21], [-4.74, 6.49, 32.57], [-2.74, 1.02, 31.8], [-6.66, 5.3, 30.91], [-2.81, 1.09, 29.11], [-2.62, 5.43, 28.58], [-5.16, 0.13, 27.61], [-0.73, 4.13, 38.99], [-4.71, 1.93, 38.32], [-2.72, 3.05, 37.39], [-4.71, 2.03, 35.84], [-2.73, 3.14, 35.01], [-0.74, 4.24, 34.21], [-2.7, 3.21, 32.57], [-0.74, 4.27, 31.81], [-4.65, 2.16, 30.91], [-0.68, 4.32, 29.5], [-0.69, 2.12, 28.54], [-2.28, 3.41, 27.61], [-6.7, 0.85, 38.99], [-10.67, 5.21, 38.32], [-8.68, 6.33, 37.39], [-10.67, 5.31, 35.84], [-8.69, 6.42, 35.01], [-6.7, 0.96, 34.21], [-8.64, 6.47, 32.59], [-6.7, 0.99, 31.81], [-10.61, 5.42, 30.98], [-6.76, 1.04, 29.5], [-6.75, 5.39, 28.54], [-8.59, 6.61, 27.75], [-4.71, 4.13, 38.99], [-8.68, 1.93, 38.32], [-6.7, 3.05, 37.39], [-8.69, 2.03, 35.84], [-6.7, 3.14, 35.01], [-4.71, 4.24, 34.21], [-6.69, 3.15, 32.58], [-4.7, 4.3, 31.8], [-8.76, 2.14, 30.98], [-4.63, 4.37, 29.11], [-4.82, 2.15, 28.58], [-6.76, 3.16, 27.8], [-8.68, 4.13, 38.99], [-0.73, 1.93, 38.32], [-10.67, 3.05, 37.39], [-0.74, 2.03, 35.84], [-10.68, 3.14, 35.01], [-8.69, 4.24, 34.21], [-10.73, 3.19, 32.59], [-8.68, 4.29, 31.81], [-0.78, 2.02, 30.91], [-8.7, 4.35, 29.32], [-8.72, 2.17, 28.6], [-10.77, 3.33, 27.75]], "largest_force_eV_per_A": 0.043}, "run_times": ["structure search with the learned potential PET-MAD and D3 (216 atoms): 886 s on 16 vCPUs (AMD EPYC).", "r²SCAN+rVV10 potentials and edges of a bulk crystal in our DFT code (12 atoms): 7 s on 16 vCPUs (AMD EPYC).", "HSE06 band edges of a bulk crystal in our DFT code (12 atoms): 29 s on 16 vCPUs (Intel Xeon).", "r²SCAN+rVV10 relaxation of a slab in our DFT code, 3 runs (72 to 216 atoms): 160 to 1,511 s each on 16 vCPUs (AMD EPYC, Intel Xeon).", "r²SCAN+rVV10 single point of a slab in our DFT code (216 atoms): 1,180 s on 60 vCPUs (Intel Xeon).", "r²SCAN+rVV10 single point of a slab in our DFT code, 2 runs (72 to 144 atoms): 102 to 522 s each on 16 vCPUs (Intel Xeon)."]}